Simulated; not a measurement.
{"what": "One Ar atom of 50 eV hits β-Si₃N₄(0001) with 6.0 NH₂ and 6.0 NH per nm², along the normal, as an ion from a plasma would", "aimed_at": "point 1 of an evenly scattered sequence", "series": "Other records change one of the energy, the projectile, the angle, the aim and the surface.", "method": "Born–Oppenheimer dynamics on r²SCAN forces from plane-wave PAW DFT in VASP, at a cutoff of 400 eV, with the PAW files Si_GW, N_GW_new, H_GW and Ar_GW, the Γ point, Gaussian smearing of 0.08 eV and no dipole correction. Our script moved the atoms by velocity Verlet, with a varying time step. The slab was relaxed in r²SCAN, to forces of 0.04 eV/Å, and starts at rest, with no thermal or zero-point motion. The Ar arrives as a neutral atom with 50 eV far from the surface, and stands for an ion that has been neutralised on its way in. The atoms at the slab's back are on weak springs, with friction and a mass of at least 16 daltons, so that they take up the shock as a deep solid would. Atoms over 4.9 Å to the side of the first contact have a weaker friction, which takes up what would have spread sideways, unless the projectile has touched them or they're off their sites. Spin-polarised states are tried as atoms come loose. They're also tried every 70 steps while a bond is broken. If a trial's state is lower, and the atom or group that gains the moment is loose, that gets the difference back as motion, having been pulled back by too high a state. Otherwise the difference is lost. Whatever comes clear of the slab is taken out of the cell, and its energy is corrected for the rest of its way by calculating it and the slab apart. The run ends 60 fs after the last atom had 1 eV or was on its way out, or at a limit of time or steps. It goes on for up to 510 fs after the hardest collision while a halogen, or a projectile heavier than He, is driven in and most of the energy is potential, since it may then rebound. If a bond has changed, an atom other than H is over 2 Å from its place, or the slab has gained or lost an atom, it's then relaxed with its back held, which is a sudden quench.", "surface": "The slab was cut from the bulk crystal, with five atomic planes. Its lowest layers are held at the bulk's places, and their cut bonds are capped with H. Its top was annealed with the learned potential PET-MAD-S 1.6, and r²SCAN+rVV10 then chose among several forms. The crystal's own narrow channels run straight through the slab, to its held back. The cell is Si₄₅N₆₉H₄₅, over 150 Å², and 9.3 Å thick. Here only 60 atoms count as its back, and the rest are free.", "known_errors": "This is one trajectory, and no yield or mean. The first collision changes smoothly with the aim and the energy, but what leaves and what damage stays can change wholly with a shift of a few tenths of an Å, as a real surface's vibrations would bring. The surface is undamaged, where one under a plasma is soon disordered. The electrons stay in their ground state, so an ion's neutralisation energy and any heating of the electrons are left out. Along the part of its path that lies no more than 1 Å outside the slab, Lindhard and Scharff's formula puts the projectile's loss to them at 2.7 eV (5% of its energy), which is only a rough guide for so slow an atom, and ignores the slab's gap, which should lessen it. The usual cells' sizes and frictions were tested with the learned potential NEP89 and a ZBL repulsion, on 780 impacts of Ar at 25 to 75 eV on 13 surfaces, against cells of about 800 to 1,500 atoms, which for the amorphous ones were wider but no deeper. The projectile's fate was the same in 97%, and the energy that it kept differed by a mean 0.4% of the impact's. Where either cell lost an atom off its top, both lost as many in about 70%. The counts of broken bonds differed by 28% of their mean. This sort of impact hasn't been checked against measurements.", "doubts": ["Some of these results are doubtful; see the notes after them."], "depths": "Depths count down from the host's top, which is the highest atom of its own elements in the slab at rest, outside any loose molecule, and are negative above that. Bonds are judged by distance.", "first_atoms_near_the_line_of_flight_in_r²SCAN": [{"atom": "H", "depth_Å": -0.13, "off_the_line_by_Å": 1.55, "bonded_to": "1 N", "its_shortest_bond_Å": 1.01, "Bader_charge_e": 0.51}, {"atom": "H", "depth_Å": 0.81, "off_the_line_by_Å": 0.4, "bonded_to": "1 N", "its_shortest_bond_Å": 1.02, "Bader_charge_e": 0.49}, {"atom": "N", "depth_Å": 1.49, "off_the_line_by_Å": 0.46, "bonded_to": "2 Si and 1 H", "its_shortest_bond_Å": 1.02, "Bader_charge_e": -2.03}, {"atom": "Si", "depth_Å": 2.87, "off_the_line_by_Å": 0.71, "bonded_to": "4 N", "its_shortest_bond_Å": 1.71, "Bader_charge_e": 3.09}], "outcome_in_r²SCAN": "The Ar is reflected, and keeps 5.09 eV (10.2% of its energy). Nothing else leaves within 283 fs. No bond is left broken or new.", "the_trajectory_in_r²SCAN": {"fs": 283, "steps": 400, "the_projectile's_greatest_depth_Å": 1.86, "its_closest_approaches_Å": {"H": 1.32, "N": 1.51, "Si": 1.93}, "falls_to_a_lower_electronic_state": ["0.02 eV at 98 fs"], "what_came_clear": [{"what": "Ar", "through": "the top", "clear_after_fs": 178, "kinetic_energy_far_away_eV": 5.09, "degrees_from_the_normal": 18, "turned_by_degrees": 162, "cost_of_the_rest_of_its_way_when_taken_out_eV": 0.04}], "greatest_kinetic_energy_of_one_of_the_slab's_atoms_eV": {"Si": {"in_the_trajectory": 4.58, "from_a_head-on_collision_of_two_free_atoms": 48.48}, "N": {"in_the_trajectory": 13.91, "from_a_head-on_collision_of_two_free_atoms": 38.44}, "H": {"in_the_trajectory": 4.17, "from_a_head-on_collision_of_two_free_atoms": 4.8}}, "where_the_energy_is_at_the_end_eV": {"the_motion_of_all_that_left": 5.09, "the_motion_of_all_that_stayed": 9.46, "potential_energy": 11.72, "taken_up_by_friction": 24.01, "lost_in_changes_of_electronic_state": 0.02, "lost_by_the_total's_error": -0.31}, "some_steps": {"columns": ["fs", "the projectile's depth, Å", "its kinetic energy, eV", "its nearest atom, Å", "the slab's kinetic energy, eV", "the potential energy, eV"], "rows": [[0.8, -2.68, 50.03, "H 2.99", 0.0, -0.03], [5.0, -2.03, 49.91, "H 2.46", 0.0, 0.08], [9.2, -1.38, 49.24, "H 2.02", 0.01, 0.73], [13.4, -0.74, 46.5, "H 1.67", 0.2, 3.26], [17.7, -0.12, 37.19, "H 1.49", 2.58, 10.19], [20.3, 0.21, 28.31, "N 1.55", 6.26, 15.39], [23.1, 0.5, 20.8, "N 1.51", 10.66, 18.49], [30.2, 1.09, 11.09, "N 1.93", 18.52, 20.32], [65.7, 1.76, 0.89, "H 1.66", 9.85, 35.2], [105.5, 0.64, 3.5, "H 2.19", 13.97, 23.57], [146.9, -1.18, 4.88, "H 2.66", 18.6, 13.17], [171.7, -2.35, 5.13, "H 3.32", 12.4, 17.12], [211.9, null, null, null, 12.16, 14.55], [252.1, null, null, null, 13.69, 9.7]]}}, "the_hardest_collision": {"about": "The step with the greatest force on the projectile, before anything had left. Its potential energy counts from the slab at rest and the projectile far away, and is a single point in each method on r²SCAN's structures.", "fs": 20.3, "depth_Å": 0.21, "nearest_atom": "N", "distance_Å": 1.55, "r²SCAN_force_eV_per_Å": 29.7, "the_projectile's_kinetic_energy_eV": 28.31, "potential_energy_eV": {"r²SCAN": 15.39, "r²SCAN+rVV10": 15.17, "PBEsol": 14.26, "RPBE": 15.65}, "the_methods'_spread": "1.39 eV, which is 3% of the impact's energy"}, "starting_structure": {"about": "36 atoms at and beneath the first contact, relaxed in r²SCAN. All places are in Cartesian Å, with x and y from the aim, and z from the host's top. The line of flight crosses x = y = 0 at z = 2.86.", "cell": [[-6.579, 11.395, 0.0], [-13.158, 0.0, 0.0], [0.0, 0.0, 23.3]], "r²SCAN_gap_on_these_k-points_eV": 3.92, "atoms": ["H 1.30 -2.09 0.86", "H -1.96 -1.82 0.86", "H -0.57 2.82 0.86", "H -0.81 1.32 0.13", "H 2.72 -1.56 0.13", "H -3.13 -0.85 0.13", "N -0.50 2.28 0.00", "N 1.74 -1.77 0.00", "N -2.45 -1.60 0.00", "H 0.33 -0.22 -0.81", "H 1.54 2.72 -0.81", "H 3.48 0.20 -0.80", "N -0.41 -2.90 -1.24", "Si -1.45 -1.53 -1.41", "Si 1.30 -2.67 -1.41", "Si -1.06 3.11 -1.41", "Si -1.06 -4.49 -1.41", "N -0.43 -0.17 -1.49", "N 3.82 -0.48 -1.49", "N 1.96 3.36 -1.49", "N -2.76 3.32 -1.49", "N -4.61 -0.44 -1.49", "N 1.79 0.90 -2.78", "Si 0.07 0.71 -2.87", "N -0.65 2.28 -2.87", "N 1.81 -1.89 -2.87", "N -2.38 -1.48 -2.87", "Si 2.82 -0.49 -2.87", "Si 2.48 2.49 -2.87", "Si -4.10 -1.31 -2.87", "N -0.41 -2.90 -4.29", "Si -1.44 -1.50 -4.32", "Si 1.32 -2.69 -4.33", "Si -1.09 3.11 -4.33", "N -0.42 -0.10 -4.33", "Si 0.07 0.69 -5.78"]}, "notes_on_the_results": {"doubts": ["The run reached its limit of steps at 283 fs, while an atom was still fast or loose or might rebound, so more might yet have happened."]}, "run_times": ["r²SCAN relaxation in VASP (159 atoms): 829 s on 32 vCPUs (Intel Xeon).", "single points of a free atom or molecule in VASP, in several spin states (r²SCAN) (1 atoms): 32 s on 16 vCPUs (AMD EPYC).", "a leg of a r²SCAN trajectory in VASP, 3 runs (160 atoms): 5,741 to 7,292 s each on 32 vCPUs (AMD EPYC, Intel Xeon).", "single points in VASP (r²SCAN, r²SCAN+rVV10, PBEsol, RPBE), 2 runs (159 to 160 atoms): 263 to 335 s each on 32 vCPUs (AMD EPYC).", "single points of a free atom or molecule in VASP, in several spin states (r²SCAN, r²SCAN+rVV10, PBEsol, RPBE) (1 atoms): 54 s on 16 vCPUs (AMD EPYC).", "r²SCAN single point in VASP, with Bader's charges by critic2 (159 atoms): 201 s on 32 vCPUs (AMD EPYC)."]}